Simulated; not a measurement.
{"formula": "Na2Hg(SO4)2", "space_group": "C2/c", "property": "band gap", "method": {"name": "HSE06, without phonons or spin–orbit coupling, but for the values that name the coupling", "program": "dft", "known_error": "In our tests on crystals other than halides to which it gave 4 to 6 eV, HSE06 missed 14 measured band gaps by 0.4 eV on average, nearly always too narrow, and 28 edges of absorption by as much, either way."}, "notes": ["HSE06's band edges were sought on its k-mesh, at points where the ground state's bands lie at or near their edges, and where its own levels pointed to a narrower gap. So a place that symmetry doesn't fix is usually taken from those bands, and is only rough.", "The change that spin–orbit coupling makes to the gap is from HSE06 made self-consistent with it.", "Coordinates of k are in the reciprocal axes of the conventional cell."], "values": {"band_gap_eV": 4.25, "gap_type": "indirect", "valence_top_at": "near k = (0.93, 0, −0.73)", "conduction_bottom_at": "Γ", "least_direct_gap_eV": 4.72, "least_direct_gap_at": "Γ", "band_gap_with_spin_orbit_eV": 4.21, "least_direct_gap_with_spin_orbit_eV": 4.71}, "structure": {"cell": {"a": 10.006, "b": 8.318, "c": 8.688, "beta": 112.84}, "sites": [["Na", "8f", 0.1368, 0.0607, 0.4422], ["Hg", "4e", 0, 0.5613, 0.25], ["S", "8f", 0.1957, 0.2834, 0.1956], ["O", "8f", 0.123, 0.1276, 0.139], ["O", "8f", 0.1522, 0.4053, 0.0622], ["O", "8f", 0.1433, 0.2321, 0.7333], ["O", "8f", 0.1567, 0.3417, 0.3368]], "relaxed_in": "r²SCAN", "starting_structure": "a guess, made by putting other elements into another crystal's structure, and relaxing or resizing it with learned potentials"}, "ground_state": {"method": "r²SCAN", "program": "dft", "energy_above_hull_meV_per_atom": 0, "band_gap_eV": 3.03, "band_gap_with_spin_orbit_eV": 2.99, "magnetic_order": "none"}, "run_times": {"this_property": ["HSE06 single point with band energies, 2 runs (26 atoms): 25 s (12 k-points, bands at 1 k-point) and 30 s (18 k-points, bands at 5 k-points) on 16 vCPUs (Intel Xeon).", "HSE06+SOC single point with band energies (26 atoms, 12 k-points, bands at 1 k-point): 2.1 min on 32 vCPUs (Intel Xeon).", "Together these used 82 vCPU-minutes."]}}